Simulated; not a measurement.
{"material": "P-4m2 CdZnTe₂(100) [zincblende (110)] on Fd-3m La₂Zr₂O₇(110)", "family": "junctions of semiconductors and insulators", "design": {"substrate": "La2Zr2O7", "film": "CdZnTe2", "fit": 1}, "method": "One abrupt interface between two stoichiometric slabs in vacuum, at 0 K, with the film strained to the substrate. Indices are on the axes of each space group's standard setting. Each crystal was relaxed beforehand in r²SCAN+rVV10 in VASP. The learned potential PET-MAD ranked its faces and endings, and with D3 chose the arrangement, and but for magnetic metals and some other magnets set the film's thinning and inner displacements and each slab's far face, which DFT holds as they are. r²SCAN+rVV10 in our DFT code (PAW, 480 eV, dipole correction) relaxed up to 6 Å on each side of the interface, and the same atoms of each slab alone, for up to three pairs of endings. The values are those of the pair with the highest work of separation less the cost of its two cuts, which is the potential's less what the bare slabs gain in DFT. Band edges are those of the unstrained bulk crystals in HSE06, plus any spin–orbit shift from r²SCAN in VASP, lined up by the atoms' potentials in each slab's middle, and followed to the interface along any field there.", "check_against_measurements": {"summary": "The valence offsets were compared with published measurements on 103 pairs, whatever face was measured, and the conduction offsets on 40, many of them derived from measured gaps. They were 0.91 and 0.93 eV off (root mean square). Half of the valence offsets were within 0.38 eV, but 19 missed by over 1 eV, and the worst by 3.9 eV. Sorted afterwards, those with a face that is said to be made neutral by a partly filled plane, or with a warning of a field, did no better than predicting no change, and those with a gap of over 6 eV were about 1.2 eV off. The work and the dipole are unchecked. About a fifth of the library was added after this comparison: most of its magnets, ordered alloys and semimetals, every crystal of over 24 atoms, and those with Pr, Nd or a noble gas.", "properties": {"valence offset": {"bar": "missed, with a mean error in a change of 0.92 eV, against a bar of 0.35 and 1.76 for predicting no change", "least_change_taken_as_resolved": "0.95 eV"}, "conduction offset": {"bar": "missed, with a mean error in a change of 0.70 eV, against a bar of 0.35 and 1.42 for predicting no change", "least_change_taken_as_resolved": "0.95 eV"}}}, "known_limit": "Our DFT code often warns that a k-mesh, which is shifted off Γ, lacks the crystal's symmetry. For 107 bulk crystals with that warning, the HSE06 gaps were within 0.1 eV of VASP's. Its effect on the slabs is untested.", "warnings": ["Under this face, CdZnTe₂'s ordered cell has planes with unlike shares of Cd and Zn, where a random alloy's are alike. So its bare levels and the values belong to this ordering and ending, and needn't be the alloy's.", "CdZnTe₂ is a small ordered cell, which stands for a crystal whose mixed atoms are usually disordered. Its gap and band edges may differ from a random one's by a few tenths of an eV.", "Nothing tests how far the two crystals would react in time, or whether this interface could be grown. Other faces, endings or oxygen contents can give very different values."], "caution": "Some of these results are doubtful; see the notes after them.", "substrate": {"formula": "La2Zr2O7", "space_group": "Fd-3m", "lattice_lengths_A": [10.784, 10.784, 10.784], "face": "(110)", "cells_in_the_ending": 1, "outer_planes_before_relaxing": "O₂, LaZr at 0.3 Å, O₂ at 0.7 Å, La₂Zr₂O₆ at 2.2 Å (the cut goes through a plane of O₄, and leaves it partly filled, with O₂)", "on_the_relaxed_bare_face": "each element's outermost atom lies at a depth of 0.0 Å for O, 0.2 Å for La and 0.3 Å for Zr", "hse06_gap_eV": 5.55, "r2scan_rvv10_gap_without_spin_orbit_coupling_eV": 4.49, "spin_orbit_coupling_included": true, "bare_ionisation_energy_eV": 6.64, "bare_electron_affinity_eV": 1.1}, "film": {"formula": "CdZnTe2", "space_group": "P-4m2", "lattice_lengths_A": [4.431, 4.431, 6.381], "face": "(100)", "cells_in_the_ending": 1, "outer_planes_before_relaxing": "ZnTe, CdTe at 2.2 Å", "on_the_relaxed_bare_face": "each element's outermost atom lies at a depth of 0.0 Å for Te, 0.8 Å for Zn and 2.4 Å for Cd", "note": "The lattice lengths are the unstrained crystal's, and the bare levels the strained film's.", "hse06_gap_eV": 1.53, "r2scan_rvv10_gap_without_spin_orbit_coupling_eV": 1.36, "spin_orbit_coupling_included": true, "bare_ionisation_energy_eV": 5.4, "bare_electron_affinity_eV": 3.87}, "fit": "3 cells of CdZnTe₂(100) on 1 of La₂Zr₂O₇(110), with [011] along [1-10], in 82.2 Å² and 170 atoms; the film is strained by −0.6% and −2.4% in the plane and +1.6% along its normal", "values": {"valence_offset_eV": 2.43, "conduction_offset_eV": -1.59, "work_of_separation_J_per_m2": 0.44, "shortest_distance_across_A": 1.93, "interface_dipole_eV": 1.19, "alignment": "straddling (type I), with the lower conduction edge in CdZnTe₂ and the higher valence edge in CdZnTe₂"}, "standard_errors": {}, "definitions": {"valence_offset_eV": "The film's valence edge less the substrate's.", "conduction_offset_eV": "The film's conduction edge less the substrate's.", "work_of_separation_J_per_m2": "The energy to part the interface into two relaxed slabs, with the film still strained.", "shortest_distance_across_A": "The shortest distance between an atom of the substrate and one of the film.", "interface_dipole_eV": "How far joining raises the film's levels against the substrate's, from where a common vacuum level puts them."}, "search": ["the learned potential PET-MAD, with D3's dispersion, relaxed 32 placings of 2 pairs of endings, and has a work of separation of 0.46 J/m² for this one", "La₂Zr₂O₇ ends, before relaxing and in one cell of its face, in O₂, LaZr at 0.3 Å, O₂ at 0.7 Å, La₂Zr₂O₆ at 2.2 Å (the cut goes through a plane of O₄, and leaves it partly filled, with O₂)", "CdZnTe₂ ends, before relaxing and in one cell of its face, in ZnTe, CdTe at 2.2 Å", "CdZnTe₂'s indices are on its ordered cell's axes, and its (100) is the (110) face of its parent zincblende"], "other_endings": ["in the same DFT with CdZnTe₂ ending in CdTe, ZnTe at 2.2 Å, which ranks 0.03 J/m² behind: valence offset +2.52 eV, conduction offset −1.50 eV, dipole +1.17 eV and work of separation 0.42 J/m², with a bare ionisation energy of 5.29 eV for CdZnTe₂ and Cd–O nearest across (its joined cell's furthest atom, of Cd, moved 0.72 Å)"], "bonding": "shortest distance across 1.93 Å (Zn–O, the film's atom first); contacts within 1.17 times their covalent radii and 0.7 Å of both atoms' shortest: Zn–O 2.4 per nm² at 1.93–2.00 Å, Te–Zr 1.2 per nm² at 3.13 Å, Te–La 2.4 per nm² at 3.46–3.63 Å", "structure": {"cell_A": [[7.625, 0.0, 0.0], [0.0, 10.784, 0.0], [0.0, 0.0, 56.0]], "symbols": "O O La Zr O O La La Zr Zr O O O O O O O O O O La La Zr Zr O O O O La La Zr Zr O O O O O O O O O O La La Zr Zr O O O O La La Zr Zr O O O O O O O O O O La La Zr Zr O O O O La La Zr Zr O O O O O O O O O O La La Zr Zr O O O O La La Zr Zr O O O O O O O O La Zr O O Cd Te Zn Te Cd Te Zn Te Cd Te Zn Te Cd Te Zn Te Cd Te Zn Te Cd Te Zn Te Cd Te Zn Te Cd Te Zn Te Cd Te Zn Te Cd Te Zn Te Cd Te Zn Te Cd Te Zn Te Cd Te Zn Te Cd Te Zn Te Cd Te Zn Te", "substrate_atoms": 110, "positions_from_the_learned_potential_A": [[5.93, 8.13, 7.25], [1.7, 8.14, 7.25], [3.81, 9.62, 7.47], [7.62, 9.26, 7.57], [1.49, 0.01, 7.8], [6.13, 0.01, 7.8], [1.93, 6.74, 9.25], [5.7, 6.74, 9.25], [1.81, 1.2, 9.41], [5.82, 1.2, 9.41], [3.81, 8.34, 9.29], [0.0, 5.55, 9.4], [0.0, 2.13, 9.34], [3.81, 0.68, 9.12], [0.0, 8.57, 9.4], [3.81, 5.23, 9.33], [1.6, 10.75, 10.94], [2.25, 2.71, 10.79], [5.37, 2.71, 10.79], [6.03, 10.75, 10.94], [7.62, 4.05, 11.09], [3.81, 9.31, 11.33], [7.62, 9.36, 11.32], [3.81, 4.12, 11.1], [6.03, 8.11, 11.57], [5.38, 5.39, 11.61], [2.24, 5.39, 11.6], [1.6, 8.11, 11.58], [5.72, 1.35, 13.14], [1.91, 1.35, 13.14], [5.72, 6.74, 13.14], [1.91, 6.74, 13.14], [0.0, 2.7, 13.14], [3.81, 0.0, 13.14], [3.81, 7.63, 13.14], [0.0, 5.85, 13.14], [3.81, 3.16, 13.14], [0.0, 10.32, 13.14], [5.39, 5.39, 14.72], [6.05, 8.09, 14.72], [1.58, 8.09, 14.72], [2.23, 5.39, 14.72], [3.81, 9.44, 15.04], [0.0, 4.04, 15.04], [3.81, 4.04, 15.04], [0.0, 9.44, 15.04], [2.23, 2.7, 15.37], [1.58, 0.0, 15.37], [6.05, 0.0, 15.37], [5.39, 2.7, 15.37], [1.91, 6.74, 16.95], [5.72, 6.74, 16.95], [1.91, 1.35, 16.95], [5.72, 1.35, 16.95], [3.81, 8.09, 16.95], [0.0, 5.39, 16.95], [0.0, 2.23, 16.95], [3.81, 0.46, 16.95], [0.0, 8.55, 16.95], [3.81, 4.93, 16.95], [1.58, 0.0, 18.53], [2.23, 2.7, 18.53], [5.39, 2.7, 18.53], [6.05, 0.0, 18.53], [0.0, 4.04, 18.86], [3.81, 9.44, 18.86], [0.0, 9.44, 18.86], [3.81, 4.04, 18.86], [6.05, 8.09, 19.18], [5.39, 5.39, 19.18], [2.23, 5.39, 19.18], [1.58, 8.09, 19.18], [5.72, 1.35, 20.76], [1.91, 1.35, 20.76], [5.72, 6.74, 20.76], [1.91, 6.74, 20.76], [0.0, 2.7, 20.76], [3.81, 0.0, 20.76], [3.81, 7.63, 20.76], [0.0, 5.85, 20.76], [3.81, 3.16, 20.76], [0.0, 10.32, 20.76], [5.4, 5.4, 22.31], [6.03, 8.1, 22.34], [1.58, 8.21, 22.18], [2.28, 5.42, 22.31], [3.8, 9.25, 22.58], [0.0, 4.1, 22.77], [3.83, 4.13, 22.78], [7.61, 9.38, 22.62], [2.21, 2.75, 23.14], [1.56, 0.0, 23.15], [5.92, 10.78, 22.85], [5.38, 2.71, 23.01], [2.03, 6.64, 24.91], [5.76, 6.69, 24.63], [1.76, 1.36, 24.56], [5.74, 1.21, 24.42], [3.89, 8.29, 24.67], [0.09, 5.5, 24.51], [7.53, 2.15, 24.64], [3.76, 0.97, 25.02], [0.11, 8.46, 24.45], [3.88, 5.15, 24.58], [1.45, 0.21, 26.36], [6.07, 10.41, 25.61], [3.7, 9.76, 26.49], [0.06, 9.24, 26.29], [6.58, 7.62, 26.74], [1.85, 8.37, 26.55], [4.63, 0.78, 48.03], [2.17, 10.61, 48.75], [1.24, 0.48, 46.4], [6.39, 10.32, 46.32], [5.01, 0.5, 44.1], [2.34, 10.48, 44.1], [1.2, 0.51, 41.85], [6.37, 10.33, 41.85], [5.01, 0.5, 39.6], [2.34, 10.48, 39.59], [1.2, 0.51, 37.34], [6.37, 10.33, 37.34], [5.01, 0.5, 35.09], [2.34, 10.48, 35.09], [1.24, 0.5, 32.79], [6.43, 10.27, 32.95], [4.83, 0.53, 30.98], [2.24, 10.55, 30.38], [0.94, 0.89, 28.2], [6.25, 10.41, 28.75], [7.18, 4.37, 48.03], [4.72, 3.42, 48.75], [3.78, 4.07, 46.4], [1.31, 3.13, 46.32], [7.55, 4.09, 44.1], [4.88, 3.29, 44.1], [3.74, 4.1, 41.85], [1.28, 3.14, 41.85], [7.55, 4.09, 39.6], [4.88, 3.29, 39.59], [3.74, 4.1, 37.34], [1.28, 3.14, 37.34], [7.55, 4.09, 35.09], [4.88, 3.29, 35.09], [3.7, 4.19, 32.93], [1.27, 3.14, 32.78], [0.03, 4.04, 30.41], [4.95, 3.29, 30.77], [3.36, 4.17, 28.99], [1.16, 3.45, 27.9], [2.09, 7.97, 48.03], [7.26, 7.01, 48.75], [6.33, 7.67, 46.4], [3.85, 6.72, 46.32], [2.47, 7.69, 44.1], [7.42, 6.88, 44.1], [6.28, 7.7, 41.85], [3.83, 6.74, 41.85], [2.47, 7.69, 39.6], [7.42, 6.88, 39.59], [6.28, 7.7, 37.34], [3.83, 6.74, 37.34], [2.47, 7.69, 35.09], [7.42, 6.88, 35.09], [6.26, 7.64, 32.88], [3.77, 6.82, 32.77], [2.49, 7.74, 30.41], [7.48, 6.82, 30.69], [6.2, 7.61, 28.62], [3.83, 6.58, 28.23]], "relaxed_positions_A": [[5.93, 8.13, 7.25], [1.7, 8.14, 7.25], [3.81, 9.62, 7.47], [7.62, 9.26, 7.57], [1.49, 0.01, 7.8], [6.13, 0.01, 7.8], [1.93, 6.74, 9.25], [5.7, 6.74, 9.25], [1.81, 1.2, 9.41], [5.82, 1.2, 9.41], [3.81, 8.34, 9.29], [0.0, 5.55, 9.4], [0.0, 2.13, 9.34], [3.81, 0.68, 9.12], [0.0, 8.57, 9.4], [3.81, 5.23, 9.33], [1.6, 10.75, 10.94], [2.25, 2.71, 10.79], [5.37, 2.71, 10.79], [6.03, 10.75, 10.94], [7.62, 4.05, 11.09], [3.81, 9.31, 11.33], [7.62, 9.36, 11.32], [3.81, 4.12, 11.1], [6.03, 8.11, 11.57], [5.38, 5.39, 11.61], [2.24, 5.39, 11.6], [1.6, 8.11, 11.58], [5.72, 1.35, 13.14], [1.91, 1.35, 13.14], [5.72, 6.74, 13.14], [1.91, 6.74, 13.14], [0.0, 2.7, 13.14], [3.81, 0.0, 13.14], [3.81, 7.63, 13.14], [0.0, 5.85, 13.14], [3.81, 3.16, 13.14], [0.0, 10.32, 13.14], [5.39, 5.39, 14.72], [6.05, 8.09, 14.72], [1.58, 8.09, 14.72], [2.23, 5.39, 14.72], [3.81, 9.44, 15.04], [0.0, 4.04, 15.04], [3.81, 4.04, 15.04], [0.0, 9.44, 15.04], [2.23, 2.7, 15.37], [1.58, 0.0, 15.37], [6.05, 0.0, 15.37], [5.39, 2.7, 15.37], [1.91, 6.74, 16.95], [5.72, 6.74, 16.95], [1.91, 1.35, 16.95], [5.72, 1.35, 16.95], [3.81, 8.09, 16.95], [0.0, 5.39, 16.95], [0.0, 2.23, 16.95], [3.81, 0.46, 16.95], [0.0, 8.55, 16.95], [3.81, 4.93, 16.95], [1.58, 0.0, 18.53], [2.23, 2.7, 18.53], [5.39, 2.7, 18.53], [6.05, 0.0, 18.53], [0.0, 4.04, 18.86], [3.81, 9.44, 18.86], [0.0, 9.44, 18.86], [3.81, 4.04, 18.86], [6.05, 8.09, 19.18], [5.39, 5.39, 19.18], [2.23, 5.39, 19.18], [1.58, 8.09, 19.18], [5.72, 1.35, 20.76], [1.91, 1.35, 20.76], [5.72, 6.74, 20.76], [1.91, 6.74, 20.76], [0.0, 2.7, 20.76], [3.81, 0.0, 20.76], [3.81, 7.63, 20.76], [0.0, 5.85, 20.76], [3.81, 3.16, 20.76], [0.0, 10.32, 20.76], [5.4, 5.39, 22.32], [6.04, 8.1, 22.31], [1.59, 8.15, 22.28], [2.27, 5.4, 22.31], [3.83, 9.27, 22.58], [-0.0, 4.09, 22.76], [3.83, 4.12, 22.79], [7.61, 9.38, 22.62], [2.21, 2.73, 23.13], [1.58, -0.02, 23.14], [5.94, 10.77, 22.88], [5.39, 2.7, 23.01], [2.0, 6.7, 24.72], [5.75, 6.68, 24.66], [1.77, 1.35, 24.56], [5.75, 1.22, 24.44], [3.93, 8.31, 24.65], [0.07, 5.51, 24.49], [7.54, 2.15, 24.65], [3.76, 0.94, 25.01], [0.03, 8.48, 24.47], [3.86, 5.15, 24.57], [1.44, 0.21, 26.4], [6.09, 10.44, 25.65], [3.72, 9.74, 26.48], [0.05, 9.23, 26.3], [6.51, 7.66, 26.79], [1.85, 8.35, 26.48], [4.6, 0.8, 48.11], [2.14, 10.63, 48.84], [1.21, 0.5, 46.48], [6.36, 10.34, 46.41], [4.98, 0.52, 44.18], [2.31, 10.5, 44.18], [1.16, 0.53, 41.93], [6.33, 10.35, 41.93], [4.98, 0.52, 39.68], [2.31, 10.5, 39.68], [1.16, 0.53, 37.42], [6.33, 10.35, 37.42], [4.98, 0.52, 35.17], [2.31, 10.5, 35.17], [1.2, 0.52, 32.86], [6.39, 10.28, 33.03], [4.8, 0.52, 31.04], [2.19, 10.58, 30.46], [0.9, 0.89, 28.2], [6.21, 10.44, 28.79], [7.14, 4.39, 48.11], [4.68, 3.44, 48.84], [3.75, 4.1, 46.48], [1.27, 3.15, 46.41], [7.52, 4.12, 44.18], [4.85, 3.31, 44.18], [3.7, 4.13, 41.93], [1.25, 3.16, 41.93], [7.52, 4.12, 39.68], [4.85, 3.31, 39.68], [3.7, 4.13, 37.42], [1.25, 3.16, 37.42], [7.52, 4.12, 35.17], [4.85, 3.31, 35.17], [3.67, 4.2, 32.99], [1.24, 3.16, 32.87], [0.0, 4.07, 30.49], [4.92, 3.29, 30.85], [3.33, 4.19, 29.07], [1.13, 3.46, 27.99], [2.06, 7.99, 48.11], [7.22, 7.03, 48.84], [6.29, 7.69, 46.48], [3.81, 6.74, 46.41], [2.43, 7.71, 44.18], [7.39, 6.9, 44.18], [6.25, 7.72, 41.93], [3.79, 6.76, 41.93], [2.43, 7.71, 39.68], [7.39, 6.9, 39.68], [6.25, 7.72, 37.42], [3.79, 6.76, 37.42], [2.43, 7.71, 35.17], [7.39, 6.9, 35.17], [6.23, 7.65, 32.93], [3.73, 6.83, 32.86], [2.46, 7.77, 30.49], [7.45, 6.85, 30.75], [6.12, 7.64, 28.68], [3.76, 6.61, 28.31]], "largest_force_eV_per_A": 0.038}, "notes_on_the_results": {"warnings": ["La₂Zr₂O₇'s bare levels, and so the dipole, are those of its partly filled plane, and may be far from a real surface's. So may the line-up, where the crystals hardly bond."]}, "run_times": ["structure search with the learned potential PET-MAD and D3 (170 atoms): 437 s on 16 vCPUs (AMD EPYC).", "r²SCAN+rVV10 potentials and edges of a bulk crystal in our DFT code, 2 runs (4 to 22 atoms): 5 to 9 s each on 16 vCPUs (AMD EPYC).", "HSE06 band edges of a bulk crystal in our DFT code (22 atoms): 13 s on 60 vCPUs (AMD EPYC).", "HSE06 band edges of a bulk crystal in our DFT code (4 atoms): 8 s on 16 vCPUs (AMD EPYC).", "r²SCAN+rVV10 relaxation of a slab in our DFT code, 5 runs (60 to 170 atoms): 39 to 1,719 s each on 16 vCPUs (AMD EPYC).", "r²SCAN+rVV10 single point of a slab in our DFT code, 5 runs (60 to 170 atoms): 47 to 575 s each on 16 vCPUs (AMD EPYC, Intel Xeon)."]}